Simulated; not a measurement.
{"series": "Ordered monolayers: R = ethyl; α-quartz SiO₂(0001) with 9.7 geminal silanols per nm²; 3.25 molecules per nm²", "what_changes": "the head", "about": "These values are gathered from the members' own records, and the series may have further members that aren't given here. A pair of members is compared in the methods that have both. The methods disagree on it if two put it in opposite orders, each by more than any stated margin, and it's otherwise too close to tell if one is within that margin. Signs are counted likewise. A percentage is null where the mean size is within the margin. Agreement between methods doesn't show that they're right.", "quantities": [{"quantity": "the energy of the equation, per molecule, in eV", "methods_and_checks": ["Plane-wave PAW DFT in VASP 6.6.1, at 0 K with no vibrations. rev-vdW-DF2 relaxed the structures, and r²SCAN+rVV10, optB88-vdW and BEEF-vdW are single points on those. These calculations missed our marks against measured monolayers, as their changes of work function are off by 69 to 87%, mostly too negative, and their energies are unchecked. A second, harder search of 55 random layers found a packing over 0.1 eV lower for 3 of them, by up to 0.3 eV (16%). It moved their changes of work function, which depend strongly on the packing, by about 0.14 eV (12%) on average, and by up to 1.6 eV."], "members": [{"member": "O–H* + R–Si(OH)₃ → O–Si(OH)₂R* + H₂O", "rev-vdW-DF2": -0.58, "r²SCAN+rVV10": -0.66, "optB88-vdW": -0.74, "BEEF-vdW": -0.34}, {"member": "O–H* + R–SiMe₂(NMe₂) → O–SiMe₂R* + HNMe₂", "note": "This layer is overcrowded: in rev-vdW-DF2 that of 2.44 per nm², at -0.73 eV a molecule, is lower even per area.", "rev-vdW-DF2": -0.37, "r²SCAN+rVV10": -0.5, "optB88-vdW": -0.57, "BEEF-vdW": -0.16}], "agreement": {"margin": 0.1, "all methods": {"on_each_member's_sign": {"agree": 2, "disagree": 0}, "on_each_pair's_order": {"agree": 1, "disagree": 0}}, "r²SCAN+rVV10 against rev-vdW-DF2": {"on_each_member's_sign": {"agree": 2, "disagree": 0}, "on_each_pair's_order": {"agree": 1, "disagree": 0}, "mean_difference": -0.105, "mean_absolute_difference_as_percent_of_the_mean_size": 22.1, "mean_absolute_difference_in_changes_between_members_as_percent_of_their_mean_size": 23.8}, "optB88-vdW against rev-vdW-DF2": {"on_each_member's_sign": {"agree": 2, "disagree": 0}, "on_each_pair's_order": {"agree": 1, "disagree": 0}, "mean_difference": -0.18, "mean_absolute_difference_as_percent_of_the_mean_size": 37.9, "mean_absolute_difference_in_changes_between_members_as_percent_of_their_mean_size": 19.0}, "BEEF-vdW against rev-vdW-DF2": {"on_each_member's_sign": {"agree": 2, "disagree": 0}, "on_each_pair's_order": {"agree": 1, "disagree": 0}, "mean_difference": 0.225, "mean_absolute_difference_as_percent_of_the_mean_size": 47.4, "mean_absolute_difference_in_changes_between_members_as_percent_of_their_mean_size": 14.3}}}, {"quantity": "the change of work function, in eV", "methods_and_checks": ["Plane-wave PAW DFT in VASP 6.6.1, at 0 K with no vibrations. rev-vdW-DF2 relaxed the structures, and r²SCAN+rVV10, optB88-vdW and BEEF-vdW are single points on those. These calculations missed our marks against measured monolayers, as their changes of work function are off by 69 to 87%, mostly too negative, and their energies are unchecked. A second, harder search of 55 random layers found a packing over 0.1 eV lower for 3 of them, by up to 0.3 eV (16%). It moved their changes of work function, which depend strongly on the packing, by about 0.14 eV (12%) on average, and by up to 1.6 eV."], "members": [{"member": "O–H* + R–Si(OH)₃ → O–Si(OH)₂R* + H₂O", "rev-vdW-DF2": -0.92, "r²SCAN+rVV10": -0.91, "optB88-vdW": -0.92, "BEEF-vdW": -0.91}, {"member": "O–H* + R–SiMe₂(NMe₂) → O–SiMe₂R* + HNMe₂", "note": "This layer is overcrowded: in rev-vdW-DF2 that of 2.44 per nm², at -0.73 eV a molecule, is lower even per area.", "rev-vdW-DF2": -1.26, "r²SCAN+rVV10": -1.25, "optB88-vdW": -1.26, "BEEF-vdW": -1.25}], "agreement": {"margin": 0.3, "all methods": {"on_each_member's_sign": {"agree": 2, "disagree": 0}, "on_each_pair's_order": {"agree": 1, "disagree": 0}}, "r²SCAN+rVV10 against rev-vdW-DF2": {"on_each_member's_sign": {"agree": 2, "disagree": 0}, "on_each_pair's_order": {"agree": 1, "disagree": 0}, "mean_difference": 0.01, "mean_absolute_difference_as_percent_of_the_mean_size": 0.9, "mean_absolute_difference_in_changes_between_members_as_percent_of_their_mean_size": 0.0}, "optB88-vdW against rev-vdW-DF2": {"on_each_member's_sign": {"agree": 2, "disagree": 0}, "on_each_pair's_order": {"agree": 1, "disagree": 0}, "mean_difference": 0.0, "mean_absolute_difference_as_percent_of_the_mean_size": 0.0, "mean_absolute_difference_in_changes_between_members_as_percent_of_their_mean_size": 0.0}, "BEEF-vdW against rev-vdW-DF2": {"on_each_member's_sign": {"agree": 2, "disagree": 0}, "on_each_pair's_order": {"agree": 1, "disagree": 0}, "mean_difference": 0.01, "mean_absolute_difference_as_percent_of_the_mean_size": 0.9, "mean_absolute_difference_in_changes_between_members_as_percent_of_their_mean_size": 0.0}}}]}